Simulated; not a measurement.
{"title": "Ordered monolayers of R–NH₂ (R = butyl) on bare tetragonal W₂N(001), of the β-Mo₂N type", "method": "Plane-wave PAW DFT in VASP 6.6.1, at 0 K with no vibrations. rev-vdW-DF2 relaxed the structures, and r²SCAN+rVV10, optB88-vdW and BEEF-vdW are single points on those. The three vdW-DFs use VASP's recommended PAW datasets at 500 eV, and r²SCAN+rVV10 harder ones at 600 eV. The single points have real-space projectors, a dipole correction and on a metal a finer mesh of k-points than the relaxations. Smearing is Gaussian, of 0.15 eV on a metal and otherwise 0.03, and energies are extrapolated to none. At each density, rigid molecules with extended chains were packed from random starts, the learned potential PET-MAD-S with D3 relaxed and varied the best of those, and DFT relaxed the lowest few. The free molecule is the lowest of up to four conformers, with its chain extended.", "known_errors": "This kind of calculation missed our marks against measured monolayers, each of which was compared at its measured density, or else at the one with the lowest energy per molecule. For 33 layers the change of work function was off by 0.5 to 0.6 eV (69 to 87%, by the functional), mostly too negative, which is about as poor as guessing one value. Only 8 of those were measured from a clean face, and there rev-vdW-DF2 was off by 0.4 eV (56%). The tilts of 22 were off by 23° (109%), mostly too large. The thicknesses of 13 were off by 18%, and the densities of 18 by 19%, both mostly too small. The energies are unchecked. A second, harder search of 55 random layers found a packing over 0.1 eV lower for 3 of them, by up to 0.3 eV (16%). It moved their changes of work function, which depend strongly on the packing, by about 0.14 eV (12%) on average, and by up to 1.6 eV. Finer k-points moved 16 layers' energies by at most 0.02 eV (0.3% on average). The layer is a perfect crystal with at most three molecules in its cell, on a flat face. So small a cell can space the heads unevenly, which overstates a layer's crowding. A real layer has disordered chains, domains and pinholes, and may rebuild the face, as thiolates do on Cu, Ag and Au by binding adatoms. The search started from the stated form of the head, with acidic protons free to move, so another form may be lower. No barrier to forming the layer, or to its falling apart, was calculated. The energies leave out the entropy that a gas loses on binding, and any solvent, so they don't by themselves say which density forms. ", "face": {"name": "bare tetragonal W₂N(001), of the β-Mo₂N type", "made": "The slab was cut from the bulk crystal, with 4 atomic layers. The lowest 2 are held at the bulk's places. The best arrangements from annealing with the learned potential PET-MAD-S were at most 0.01 eV lower in DFT. It keeps the lattice constants of r²SCAN+rVV10, and was relaxed again in each layer's own cell.", "caveat": "This ordered crystal is a model of the cubic phase, whose N atoms are disordered.", "known_error": "The values are for the face as it was prepared, unless a doubt says otherwise. "}, "molecule": {"formula": "C₄H₁₁N", "smiles": "NCCCC", "R": "butyl"}, "equation": "R–NH₂ → RNH₂*", "notation": "* marks what is on the face, and a negative energy is downhill from the clean face and the gas. A tilt is from the face's normal, and the thickness runs from the clean face's highest atom to each molecule's highest, both other than H, and is averaged over the cell's molecules. The change of work function is that of the vacuum level over the face, against that under the slab.", "layers": [{"molecules_per_nm²": 5.46, "area_per_molecule_Å²": 18.3, "molecules_in_the_cell": 1, "k_points": "10×10", "energy_of_the_equation_per_molecule_eV": {"rev-vdW-DF2": -1.55, "r²SCAN+rVV10": -1.64, "optB88-vdW": -1.68}, "energy_per_area_in_rev-vdW-DF2_eV_per_nm²": -8.5, "change_of_work_function_eV": {"rev-vdW-DF2": -2.54, "r²SCAN+rVV10": -2.49, "optB88-vdW": -2.54}, "work_function_of_the_clean_slab_eV": {"rev-vdW-DF2": 4.23, "r²SCAN+rVV10": 3.92, "optB88-vdW": 4.23, "BEEF-vdW": 4.18}, "tilt_of_each_tail_degrees": [19], "thickness_Å": 6.8, "gauche_bonds_within_the_cell's_tails": 0, "each_molecule's_bonds_to_the_face_Å": ["N–W 2.26"], "packings_relaxed_with_the_potential": 64, "DFT's_other_packings_above_it_eV_per_molecule": [0.0, 0.05]}, {"molecules_per_nm²": 3.64, "area_per_molecule_Å²": 27.5, "molecules_in_the_cell": 2, "k_points": "5×7", "energy_of_the_equation_per_molecule_eV": {"rev-vdW-DF2": -1.61, "r²SCAN+rVV10": -1.71, "optB88-vdW": -1.72}, "energy_per_area_in_rev-vdW-DF2_eV_per_nm²": -5.9, "change_of_work_function_eV": {"rev-vdW-DF2": -2.05, "r²SCAN+rVV10": -2.02, "optB88-vdW": -2.06}, "work_function_of_the_clean_slab_eV": {"rev-vdW-DF2": 4.23, "r²SCAN+rVV10": 3.92, "optB88-vdW": 4.23, "BEEF-vdW": 4.18}, "tilt_of_each_tail_degrees": [46, 55], "thickness_Å": 5.5, "gauche_bonds_within_the_cell's_tails": 0, "each_molecule's_bonds_to_the_face_Å": ["N–W 2.27", "N–W 2.27"], "packings_relaxed_with_the_potential": 80, "DFT's_other_packings_above_it_eV_per_molecule": [0.0, 0.27]}], "between_the_densities": {"molecules_per_nm²_with_the_lowest_energy_per_molecule": {"rev-vdW-DF2": 3.64, "r²SCAN+rVV10": 3.64, "optB88-vdW": 3.64, "BEEF-vdW": 3.64}, "one_density_is_within_0.05_eV_of_the_lowest_in_every_method": true, "energy_of_each_added_molecule_eV": {"from 3.64 to 5.46 per nm²": {"rev-vdW-DF2": -1.4, "r²SCAN+rVV10": -1.5, "optB88-vdW": -1.6, "BEEF-vdW": -0.9}}, "note": "An added molecule's energy is a small difference between two layers, which magnifies their errors several times."}, "structure_of_one_layer": {"molecules_per_nm²": 5.46, "cell_Å": [[3.026, -3.026, 0.0], [3.026, 3.026, 0.0], [0.0, 0.0, 30.0]], "atoms_Å": ["W 3.03 -0.00 1.00 held", "N 1.51 -1.51 1.14 held", "W 0.00 0.00 1.29 held", "W 1.51 1.51 2.96 held", "N 3.03 0.00 3.10 held", "W 1.51 -1.51 3.25 held", "W 3.01 -3.02 5.14", "N 4.55 -1.52 5.06", "W 3.03 -0.00 5.38", "W 1.50 -1.49 7.04", "N -0.03 0.01 7.33", "W 4.54 -1.54 7.17", "N 4.23 4.85 9.38", "C 5.17 4.49 10.47", "C 4.86 5.24 11.77", "C 5.86 4.95 12.90", "C 5.58 5.76 14.16", "H 3.28 4.49 9.57", "H 4.13 5.88 9.34", "H 6.19 4.73 10.11", "H 5.12 3.40 10.60", "H 4.86 6.32 11.55", "H 3.84 4.99 12.10", "H 6.88 5.17 12.54", "H 5.84 3.87 13.14", "H 5.62 6.84 13.96", "H 4.58 5.53 14.58", "H 6.32 5.54 14.95"]}, "run_times": ["rev-vdW-DF2 relaxation of a molecule in VASP, with the learned potential PET-MAD-S choosing the steps, 2 runs (16 atoms): 189 to 276 s each on 32 vCPUs (AMD EPYC).", "single points of a molecule in VASP, in rev-vdW-DF2, optB88-vdW, BEEF-vdW (16 atoms): 224 s on 32 vCPUs (AMD EPYC).", "single points of a molecule in VASP, in r²SCAN+rVV10 (16 atoms): 197 s on 32 vCPUs (Intel Xeon).", "search over packings with the learned potential PET-MAD-S and D3 (28 atoms): 101 s on 16 vCPUs (Intel Xeon).", "rev-vdW-DF2 relaxation in VASP, with the learned potential PET-MAD-S choosing the steps, 7 runs (12 to 36 atoms): 501 to 2,966 s each on 16 vCPUs (AMD EPYC, Intel Xeon).", "single points in VASP, in rev-vdW-DF2, optB88-vdW, BEEF-vdW, 3 runs (12 to 36 atoms): 674 to 3,067 s each on 16 vCPUs (AMD EPYC, Intel Xeon).", "single points in VASP, in r²SCAN+rVV10, 4 runs (12 to 68 atoms): 1,029 to 5,241 s each on 32 vCPUs (AMD EPYC, Intel Xeon).", "single points in VASP, in rev-vdW-DF2, with spin (28 atoms): 744 s on 16 vCPUs (AMD EPYC).", "search over packings with the learned potential PET-MAD-S and D3 (68 atoms): 270 s on 32 vCPUs (Intel Xeon).", "rev-vdW-DF2 relaxation in VASP, with the learned potential PET-MAD-S choosing the steps, 3 runs (68 atoms): 2,523 to 4,118 s each on 32 vCPUs (AMD EPYC, Intel Xeon).", "single points in VASP, in rev-vdW-DF2, optB88-vdW, BEEF-vdW (68 atoms): 2,842 s on 32 vCPUs (AMD EPYC).", "single points in VASP, in rev-vdW-DF2, with spin (68 atoms): 1,172 s on 32 vCPUs (AMD EPYC)."]}